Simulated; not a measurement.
{"material": "Cmc2₁ Bi₂SiO₅(100) on F-43m AlAs(110)", "family": "junctions of semiconductors and insulators", "design": {"substrate": "AlAs", "film": "Bi2SiO5", "fit": 1}, "method": "One abrupt interface between two stoichiometric slabs in vacuum, at 0 K, with the film strained to the substrate. Indices are on the axes of each space group's standard setting. Each crystal was relaxed beforehand in r²SCAN+rVV10 in VASP. The learned potential PET-MAD ranked its faces and endings, and with D3 chose the arrangement, and but for magnetic metals and some other magnets set the film's thinning and inner displacements and each slab's far face, which DFT holds as they are. r²SCAN+rVV10 in our DFT code (PAW, 480 eV, dipole correction) relaxed up to 6 Å on each side of the interface, and the same atoms of each slab alone, for up to three pairs of endings. The values are those of the pair with the highest work of separation less the cost of its two cuts, which is the potential's less what the bare slabs gain in DFT. That pair's bare film is then compared, by its shape, with a table, made once beforehand, of the substrates that this library's calculations relaxed for the same cut of its face. Here the most like of them lies clearly above the lowest in a cell that tiles this one, of those with no more paired anions. So the film is also started from that lowest slab, strained to fit, and relaxed and run in the same way as the search's. It ends 0.23 J/m² lower, so the work of separation, the film's bare levels and the dipole are that film's. The field that carries the film's band edges to the interface in the joined cell is still fitted with the search's own film. Band edges are those of the unstrained bulk crystals in HSE06, plus any spin–orbit shift, lined up by the atoms' potentials in each slab's middle, and followed to the interface along any field there. The spin–orbit shifts of Bi₂SiO₅ are HSE06's own, on that build. They're how far the whole zone's edges move, against the mean potential, when the coupling is turned on. The spin–orbit shifts of AlAs are from r²SCAN in VASP.", "check_against_measurements": {"summary": "The valence offsets were compared with published measurements on 103 pairs, whatever face was measured, and the conduction offsets on 40, many of them derived from measured gaps. They were 0.91 and 0.93 eV off (root mean square). Half of the valence offsets were within 0.38 eV, but 19 missed by over 1 eV, and the worst by 3.9 eV. Sorted afterwards, those with a face that is said to be made neutral by a partly filled plane, or with a warning of a field, did no better than predicting no change, and those with a gap of over 6 eV were about 1.2 eV off. The work and the dipole are unchecked. About a fifth of the library was added after this comparison: most of its magnets, ordered alloys and semimetals, every crystal of over 24 atoms, and those with Pr, Nd or a noble gas.", "properties": {"valence offset": {"bar": "missed, with a mean error in a change of 0.92 eV, against a bar of 0.35 and 1.76 for predicting no change", "least_change_taken_as_resolved": "0.95 eV"}, "conduction offset": {"bar": "missed, with a mean error in a change of 0.70 eV, against a bar of 0.35 and 1.42 for predicting no change", "least_change_taken_as_resolved": "0.95 eV"}}}, "known_limit": "Our DFT code often warns that a k-mesh, which is shifted off Γ, lacks the crystal's symmetry. For 107 bulk crystals with that warning, the HSE06 gaps were within 0.1 eV of VASP's. Its effect on the slabs is untested.", "warnings": ["Nothing tests how far the two crystals would react in time, or whether this interface could be grown. Other faces, endings or oxygen contents can give very different values."], "caution": "Some of these results are doubtful; see the notes after them.", "substrate": {"formula": "AlAs", "space_group": "F-43m", "lattice_lengths_A": [5.667, 5.667, 5.667], "face": "(110)", "cells_in_the_ending": 1, "outer_planes_before_relaxing": "AlAs, AlAs at 2.0 Å", "on_the_relaxed_bare_face": "each element's outermost atom lies at a depth of 0.0 Å for As and 0.7 Å for Al", "hse06_gap_eV": 1.98, "r2scan_rvv10_gap_without_spin_orbit_coupling_eV": 1.76, "spin_orbit_coupling_included": true, "bare_ionisation_energy_eV": 5.74, "bare_electron_affinity_eV": 3.76}, "film": {"formula": "Bi2SiO5", "space_group": "Cmc2_1", "lattice_lengths_A": [15.134, 5.467, 5.31], "face": "(100)", "cells_in_the_ending": 1, "outer_planes_before_relaxing": "O₂, Bi₂ at 1.3 Å, O₂ at 2.4 Å (the cut goes through a plane of O₄, and leaves it partly filled, with O₂)", "on_the_relaxed_bare_face": "each element's outermost atom lies at a depth of 0.0 Å for O, 0.4 Å for Bi and 3.7 Å for Si", "note": "The lattice lengths are the unstrained crystal's, and the bare levels the strained film's.", "hse06_gap_eV": 3.65, "r2scan_rvv10_gap_without_spin_orbit_coupling_eV": 3.26, "spin_orbit_coupling_included": true, "bare_ionisation_energy_eV": null, "bare_electron_affinity_eV": null}, "fit": "3 cells of Bi₂SiO₅(100) on 4 of AlAs(110), with [010] along [001], in 90.8 Å² and 216 atoms; the film is strained by +3.7% and +0.6% in the plane and −1.7% along its normal", "values": {"valence_offset_eV": -2.33, "conduction_offset_eV": -0.66, "work_of_separation_J_per_m2": 1.8, "shortest_distance_across_A": 1.77, "interface_dipole_eV": null, "alignment": "staggered (type II), with the lower conduction edge in Bi₂SiO₅ and the higher valence edge in AlAs"}, "standard_errors": {}, "definitions": {"valence_offset_eV": "The film's valence edge less the substrate's.", "conduction_offset_eV": "The film's conduction edge less the substrate's.", "work_of_separation_J_per_m2": "The energy to part the interface into two relaxed slabs, with the film still strained.", "shortest_distance_across_A": "The shortest distance between an atom of the substrate and one of the film.", "interface_dipole_eV": "How far joining raises the film's levels against the substrate's, from where a common vacuum level puts them."}, "search": ["the learned potential PET-MAD, with D3's dispersion, relaxed 32 placings, and has a work of separation of 1.96 J/m² for this one, against its own bare slabs", "AlAs ends, before relaxing and in one cell of its face, in AlAs, AlAs at 2.0 Å", "Bi₂SiO₅ ends, before relaxing and in one cell of its face, in O₂, Bi₂ at 1.3 Å, O₂ at 2.4 Å (the cut goes through a plane of O₄, and leaves it partly filled, with O₂)"], "other_endings": [], "bonding": "shortest distance across 1.77 Å (O–Al, the film's atom first); contacts within 1.17 times their covalent radii and 0.7 Å of both atoms' shortest: O–Al 6.6 per nm² at 1.77–1.87 Å, Bi–As 4.4 per nm² at 2.79–2.89 Å", "structure": {"cell_A": [[0.0, 5.667, 0.0], [-16.029, 0.0, 0.0], [0.0, 0.0, 53.76]], "symbols": "Al As Al As Al As Al As Al As Al As Al As Al As Al As Al As Al As Al As Al As Al As Al As Al As Al As Al As Al As Al As Al As Al As Al As Al As Al As Al As Al As Al As Al As Al As Al As Al As Al As Al As Al As Al As O O Bi Bi O O Si Si O O O O Bi Bi O O O O Bi Bi O O Si Si O O O O Bi Bi O O O O Bi Bi O O Si Si O O O O Bi Bi O O O O Bi Bi O O Si Si O O O O Bi Bi O O O O Bi Bi O O Si Si O O O O Bi Bi O O O O Bi Bi O O Si Si O O O O Bi Bi O O O O Bi Bi O O Si Si O O O O Bi Bi O O O O Bi Bi O O Si Si O O O O Bi Bi O O O O Bi Bi O O Si Si O O O O Bi Bi O O", "substrate_atoms": 72, "positions_from_the_learned_potential_A": [[-12.03, 5.24, 7.64], [-10.02, 4.08, 6.96], [-10.02, 2.85, 9.08], [-12.02, 1.43, 9.19], [-12.02, 5.65, 11.19], [-10.02, 4.22, 11.15], [-10.02, 2.83, 13.18], [-12.02, 1.42, 13.18], [-12.02, 0.0, 15.18], [-10.02, 4.25, 15.18], [-10.02, 2.83, 17.18], [-12.02, 1.42, 17.18], [-12.02, 5.63, 19.18], [-10.01, 4.25, 19.18], [-10.0, 2.78, 21.14], [-12.02, 1.4, 21.17], [-12.09, 0.36, 23.37], [-10.06, 4.19, 23.1], [-8.02, 5.24, 7.64], [-6.01, 4.08, 6.96], [-6.01, 2.85, 9.08], [-8.02, 1.43, 9.19], [-8.01, 5.65, 11.19], [-6.01, 4.22, 11.15], [-6.01, 2.83, 13.18], [-8.01, 1.42, 13.18], [-8.01, 0.0, 15.18], [-6.01, 4.25, 15.18], [-6.01, 2.83, 17.18], [-8.01, 1.42, 17.18], [-7.99, 5.66, 19.17], [-6.01, 4.25, 19.19], [-5.99, 2.89, 21.24], [-7.97, 1.41, 21.14], [-8.03, 5.59, 23.08], [-5.88, 4.32, 23.24], [-4.01, 5.24, 7.64], [-2.01, 4.08, 6.96], [-2.0, 2.85, 9.08], [-4.01, 1.43, 9.19], [-4.01, 5.65, 11.19], [-2.0, 4.22, 11.15], [-2.0, 2.83, 13.18], [-4.01, 1.42, 13.18], [-4.01, 0.0, 15.18], [-2.0, 4.25, 15.18], [-2.0, 2.83, 17.18], [-4.01, 1.42, 17.18], [-4.01, 0.01, 19.21], [-2.01, 4.26, 19.18], [-2.03, 2.87, 21.22], [-4.01, 1.49, 21.16], [-4.03, 0.4, 23.34], [-2.14, 4.31, 23.19], [-0.0, 5.24, 7.64], [-14.03, 4.08, 6.96], [-14.02, 2.85, 9.08], [-0.0, 1.43, 9.19], [-16.03, 5.65, 11.19], [-14.02, 4.22, 11.15], [-14.03, 2.83, 13.18], [0.0, 1.42, 13.18], [0.0, 0.0, 15.18], [-14.03, 4.25, 15.18], [-14.03, 2.83, 17.18], [-16.03, 1.42, 17.18], [-0.02, 5.66, 19.16], [-14.04, 4.25, 19.17], [-14.05, 2.78, 21.14], [-0.04, 1.41, 21.14], [-0.02, 5.62, 23.09], [-14.02, 4.2, 23.1], [-8.29, 0.77, 46.8], [-10.96, 1.57, 46.8], [-6.64, 0.2, 45.72], [-9.31, 2.14, 45.71], [-9.73, 0.4, 44.38], [-7.06, 1.95, 44.38], [-6.92, 3.02, 43.18], [-9.59, 4.99, 43.18], [-10.86, 3.89, 43.32], [-8.18, 4.11, 43.33], [-7.0, 2.33, 41.73], [-9.67, 0.01, 41.72], [-9.23, 2.38, 40.69], [-6.56, 5.62, 40.69], [-10.73, 1.25, 39.42], [-8.06, 1.08, 39.41], [-8.06, 3.92, 39.45], [-10.73, 4.08, 39.45], [-6.56, 2.78, 38.17], [-9.23, 5.22, 38.17], [-9.69, 2.99, 37.08], [-7.02, 5.01, 37.08], [-6.91, 0.18, 35.71], [-9.58, 2.15, 35.71], [-10.82, 1.04, 35.72], [-8.15, 1.29, 35.72], [-7.01, 5.01, 34.34], [-9.69, 2.99, 34.34], [-9.23, 5.22, 33.26], [-6.56, 2.78, 33.26], [-10.73, 4.09, 31.98], [-8.06, 3.92, 31.98], [-8.06, 1.09, 32.01], [-10.73, 1.25, 32.01], [-6.56, 5.61, 30.73], [-9.23, 2.38, 30.73], [-9.58, 0.1, 29.76], [-7.11, 2.22, 29.46], [-6.93, 3.13, 28.16], [-9.59, 5.06, 28.33], [-10.88, 3.99, 28.36], [-8.2, 4.21, 28.06], [-6.88, 2.38, 26.72], [-9.9, 0.39, 27.1], [-9.41, 2.47, 25.19], [-6.37, 0.44, 25.94], [-10.88, 1.01, 24.61], [-8.05, 1.03, 24.47], [-13.63, 0.77, 46.8], [-0.27, 1.57, 46.8], [-11.98, 0.2, 45.72], [-14.66, 2.14, 45.71], [-15.08, 0.4, 44.38], [-12.4, 1.95, 44.38], [-12.27, 3.02, 43.18], [-14.94, 4.99, 43.18], [-0.17, 3.89, 43.32], [-13.53, 4.11, 43.33], [-12.34, 2.33, 41.73], [-15.01, 0.01, 41.72], [-14.58, 2.38, 40.69], [-11.91, 5.62, 40.69], [-0.05, 1.25, 39.42], [-13.4, 1.08, 39.41], [-13.4, 3.92, 39.45], [-0.05, 4.08, 39.45], [-11.91, 2.78, 38.17], [-14.58, 5.22, 38.17], [-15.03, 2.99, 37.08], [-12.36, 5.01, 37.08], [-12.25, 0.18, 35.71], [-14.92, 2.15, 35.71], [-0.14, 1.04, 35.72], [-13.5, 1.29, 35.72], [-12.36, 5.01, 34.34], [-15.03, 2.99, 34.34], [-14.58, 5.22, 33.26], [-11.91, 2.78, 33.26], [-0.05, 4.09, 31.98], [-13.4, 3.92, 31.98], [-13.4, 1.09, 32.01], [-0.05, 1.25, 32.01], [-11.91, 5.61, 30.73], [-14.58, 2.38, 30.73], [-15.04, 0.18, 29.68], [-12.43, 2.11, 29.45], [-12.28, 3.15, 28.25], [-15.0, 5.04, 28.28], [-0.18, 3.91, 28.37], [-13.55, 4.21, 28.24], [-12.26, 2.49, 26.75], [-15.19, 0.24, 26.95], [-14.65, 2.51, 25.21], [-12.01, 0.43, 26.36], [-0.09, 1.1, 24.45], [-13.32, 1.04, 24.54], [-2.94, 0.77, 46.8], [-5.61, 1.57, 46.8], [-1.3, 0.2, 45.72], [-3.97, 2.14, 45.71], [-4.39, 0.4, 44.38], [-1.72, 1.95, 44.38], [-1.58, 3.02, 43.18], [-4.25, 4.99, 43.18], [-5.51, 3.89, 43.32], [-2.84, 4.11, 43.33], [-1.66, 2.33, 41.73], [-4.33, 0.01, 41.72], [-3.89, 2.38, 40.69], [-1.22, 5.62, 40.69], [-5.39, 1.25, 39.42], [-2.72, 1.08, 39.41], [-2.72, 3.92, 39.45], [-5.39, 4.08, 39.45], [-1.22, 2.78, 38.17], [-3.89, 5.22, 38.17], [-4.34, 2.99, 37.08], [-1.67, 5.01, 37.08], [-1.56, 0.18, 35.71], [-4.23, 2.15, 35.71], [-5.48, 1.04, 35.72], [-2.81, 1.29, 35.72], [-1.67, 5.01, 34.34], [-4.34, 2.99, 34.34], [-3.89, 5.22, 33.26], [-1.22, 2.78, 33.26], [-5.39, 4.09, 31.98], [-2.72, 3.92, 31.98], [-2.72, 1.09, 32.01], [-5.39, 1.25, 32.01], [-1.22, 5.61, 30.73], [-3.89, 2.38, 30.73], [-4.34, 0.17, 29.68], [-1.77, 2.08, 29.46], [-1.59, 3.07, 28.22], [-4.24, 5.04, 28.28], [-5.54, 4.01, 28.27], [-2.83, 4.16, 28.24], [-1.57, 2.43, 26.72], [-4.28, 0.27, 26.94], [-3.92, 3.01, 25.05], [-1.47, 0.43, 25.98], [-5.26, 1.33, 24.4], [-2.81, 1.25, 24.44]], "relaxed_positions_A": [[-12.03, 5.24, 7.64], [-10.02, 4.08, 6.96], [-10.02, 2.85, 9.08], [-12.02, 1.43, 9.19], [-12.02, 5.65, 11.19], [-10.02, 4.22, 11.15], [-10.02, 2.83, 13.18], [-12.02, 1.42, 13.18], [-12.02, 0.0, 15.18], [-10.02, 4.25, 15.18], [-10.02, 2.83, 17.18], [-12.02, 1.42, 17.18], [-12.04, 5.63, 19.18], [-10.02, 4.24, 19.19], [-10.03, 2.79, 21.17], [-12.06, 1.4, 21.17], [-12.13, 0.38, 23.37], [-10.11, 4.15, 23.17], [-8.02, 5.24, 7.64], [-6.01, 4.08, 6.96], [-6.01, 2.85, 9.08], [-8.02, 1.43, 9.19], [-8.01, 5.65, 11.19], [-6.01, 4.22, 11.15], [-6.01, 2.83, 13.18], [-8.01, 1.42, 13.18], [-8.01, 0.0, 15.18], [-6.01, 4.25, 15.18], [-6.01, 2.83, 17.18], [-8.01, 1.42, 17.18], [-8.02, 5.67, 19.17], [-6.03, 4.26, 19.19], [-6.03, 2.88, 21.22], [-8.01, 1.4, 21.18], [-8.12, 5.59, 23.13], [-5.9, 4.36, 23.21], [-4.01, 5.24, 7.64], [-2.01, 4.08, 6.96], [-2.0, 2.85, 9.08], [-4.01, 1.43, 9.19], [-4.01, 5.65, 11.19], [-2.0, 4.22, 11.15], [-2.0, 2.83, 13.18], [-4.01, 1.42, 13.18], [-4.01, 0.0, 15.18], [-2.0, 4.25, 15.18], [-2.0, 2.83, 17.18], [-4.01, 1.42, 17.18], [-4.03, 0.01, 19.2], [-2.02, 4.26, 19.19], [-2.05, 2.89, 21.23], [-4.04, 1.51, 21.14], [-4.08, 0.45, 23.33], [-2.23, 4.36, 23.22], [-0.0, 5.24, 7.64], [-14.03, 4.08, 6.96], [-14.02, 2.85, 9.08], [-0.0, 1.43, 9.19], [-16.03, 5.65, 11.19], [-14.02, 4.22, 11.15], [-14.03, 2.83, 13.18], [0.0, 1.42, 13.18], [0.0, 0.0, 15.18], [-14.03, 4.25, 15.18], [-14.03, 2.83, 17.18], [-16.03, 1.42, 17.18], [-0.03, 5.67, 19.17], [-14.06, 4.24, 19.18], [-14.07, 2.8, 21.16], [-0.07, 1.41, 21.17], [-0.03, 5.63, 23.14], [-14.07, 4.19, 23.17], [-8.19, 0.77, 46.78], [-10.86, 1.57, 46.78], [-6.54, 0.2, 45.69], [-9.22, 2.14, 45.69], [-9.63, 0.4, 44.35], [-6.96, 1.95, 44.36], [-6.82, 3.02, 43.15], [-9.49, 4.99, 43.15], [-10.76, 3.89, 43.3], [-8.09, 4.11, 43.3], [-6.9, 2.33, 41.7], [-9.57, 0.01, 41.7], [-9.14, 2.38, 40.67], [-6.46, 5.61, 40.67], [-10.63, 1.25, 39.39], [-7.96, 1.08, 39.39], [-7.96, 3.92, 39.42], [-10.63, 4.08, 39.42], [-6.46, 2.78, 38.14], [-9.13, 5.21, 38.14], [-9.59, 2.99, 37.06], [-6.92, 5.01, 37.06], [-6.81, 0.18, 35.69], [-9.48, 2.15, 35.69], [-10.72, 1.04, 35.69], [-8.05, 1.29, 35.69], [-6.91, 5.01, 34.31], [-9.59, 2.99, 34.32], [-9.14, 5.22, 33.23], [-6.46, 2.78, 33.23], [-10.63, 4.08, 31.95], [-7.96, 3.92, 31.95], [-7.96, 1.09, 31.99], [-10.63, 1.25, 31.99], [-6.46, 5.61, 30.71], [-9.13, 2.38, 30.7], [-9.54, 0.11, 29.73], [-7.0, 2.2, 29.47], [-6.85, 3.14, 28.17], [-9.54, 5.03, 28.3], [-10.76, 3.89, 28.4], [-8.11, 4.22, 28.11], [-6.82, 2.4, 26.72], [-9.88, 0.3, 27.05], [-9.52, 2.41, 25.28], [-6.43, 0.45, 25.91], [-10.93, 0.99, 24.6], [-8.09, 1.01, 24.53], [-13.53, 0.77, 46.78], [-0.17, 1.57, 46.78], [-11.88, 0.2, 45.69], [-14.56, 2.14, 45.69], [-14.98, 0.4, 44.35], [-12.3, 1.95, 44.36], [-12.17, 3.02, 43.15], [-14.84, 4.99, 43.15], [-0.07, 3.89, 43.3], [-13.43, 4.11, 43.3], [-12.24, 2.33, 41.7], [-14.91, 0.01, 41.7], [-14.48, 2.38, 40.67], [-11.81, 5.61, 40.67], [0.05, 1.25, 39.39], [-13.31, 1.08, 39.39], [-13.3, 3.92, 39.42], [0.05, 4.08, 39.42], [-11.81, 2.78, 38.14], [-14.48, 5.21, 38.14], [-14.93, 2.99, 37.06], [-12.26, 5.01, 37.06], [-12.15, 0.18, 35.69], [-14.82, 2.15, 35.69], [-0.04, 1.04, 35.69], [-13.4, 1.29, 35.69], [-12.26, 5.01, 34.31], [-14.93, 2.99, 34.32], [-14.48, 5.22, 33.23], [-11.81, 2.78, 33.23], [0.05, 4.08, 31.95], [-13.31, 3.92, 31.95], [-13.3, 1.09, 31.99], [0.05, 1.25, 31.99], [-11.81, 5.61, 30.71], [-14.48, 2.38, 30.7], [-14.96, 0.17, 29.68], [-12.29, 2.02, 29.52], [-12.16, 3.05, 28.3], [-14.8, 5.04, 28.3], [-0.09, 4.02, 28.23], [-13.43, 4.09, 28.43], [-12.22, 2.39, 26.81], [-14.6, 0.24, 26.97], [-14.71, 2.47, 25.28], [-12.17, 0.32, 26.34], [-0.13, 1.08, 24.52], [-13.36, 1.04, 24.56], [-2.84, 0.77, 46.78], [-5.51, 1.57, 46.78], [-1.2, 0.2, 45.69], [-3.87, 2.14, 45.69], [-4.29, 0.4, 44.35], [-1.62, 1.95, 44.36], [-1.48, 3.02, 43.15], [-4.15, 4.99, 43.15], [-5.41, 3.89, 43.3], [-2.74, 4.11, 43.3], [-1.56, 2.33, 41.7], [-4.23, 0.01, 41.7], [-3.79, 2.38, 40.67], [-1.12, 5.61, 40.67], [-5.29, 1.25, 39.39], [-2.62, 1.08, 39.39], [-2.62, 3.92, 39.42], [-5.29, 4.08, 39.42], [-1.12, 2.78, 38.14], [-3.79, 5.21, 38.14], [-4.24, 2.99, 37.06], [-1.57, 5.01, 37.06], [-1.46, 0.18, 35.69], [-4.13, 2.15, 35.69], [-5.38, 1.04, 35.69], [-2.71, 1.29, 35.69], [-1.57, 5.01, 34.31], [-4.24, 2.99, 34.32], [-3.79, 5.22, 33.23], [-1.12, 2.78, 33.23], [-5.29, 4.08, 31.95], [-2.62, 3.92, 31.95], [-2.62, 1.09, 31.99], [-5.29, 1.25, 31.99], [-1.12, 5.61, 30.71], [-3.79, 2.38, 30.7], [-4.27, 0.23, 29.6], [-1.57, 2.15, 29.5], [-1.47, 3.11, 28.21], [-4.14, 5.03, 28.25], [-5.45, 4.02, 28.27], [-2.75, 4.16, 28.31], [-1.52, 2.42, 26.75], [-4.13, 0.17, 26.85], [-4.07, 3.1, 25.06], [-1.72, 0.46, 25.92], [-5.31, 1.36, 24.4], [-2.88, 1.34, 24.43]], "largest_force_eV_per_A": 0.062}, "notes_on_the_results": {"warnings": ["Bi₂SiO₅'s bare levels, and so the dipole, are those of its partly filled plane, and may be far from a real surface's. So may the line-up, where the crystals hardly bond.", "Alone, the slab of Bi₂SiO₅ has rearranged, moving an atom of Bi by 2.3 Å. Its bare levels are that slab's, and the work is measured against it.", "The joined cell is the search's own, and wasn't started again from the lower bare film, so it may not be the lowest. A lower one would have a higher work, and could have another line-up and dipole.", "The comparison with measurements had each search's own bare slabs and joined cell, so it doesn't test a work that is found this way.", "The comparison with measurements had no search of the whole zone, and took every spin–orbit shift from r²SCAN, so it doesn't test how the edges of Bi₂SiO₅ are found here."], "why_null": "Values of bare_ionisation_energy_eV, bare_electron_affinity_eV and interface_dipole_eV that aren't known to be sound are left out."}, "run_times": ["structure search with the learned potential PET-MAD and D3 (216 atoms): 696 s on 16 vCPUs (AMD EPYC).", "r²SCAN+rVV10 potentials and edges of a bulk crystal in our DFT code, 2 runs (2 to 16 atoms): 4 to 6 s each on 16 vCPUs (AMD EPYC).", "HSE06 band edges of a bulk crystal in our DFT code, 2 runs (2 to 16 atoms): 6 to 21 s each on 16 vCPUs (AMD EPYC).", "r²SCAN+rVV10 relaxation of a slab in our DFT code, 3 runs (72 to 216 atoms): 100 to 1,240 s each on 16 vCPUs (AMD EPYC, Intel Xeon).", "r²SCAN+rVV10 single point of a slab in our DFT code, 3 runs (72 to 216 atoms): 51 to 286 s each on 16 vCPUs (AMD EPYC, Intel Xeon).", "r²SCAN+rVV10 relaxation of the film that starts from the table's slab in our DFT code (144 atoms): 601 s on 16 vCPUs (Intel Xeon).", "r²SCAN+rVV10 single point of the film that starts from the table's slab in our DFT code (144 atoms): 286 s on 16 vCPUs (Intel Xeon).", "HSE06 band edges of AlAs, at listed points and over the zone, in our DFT code (2 atoms): 8 s on 16 vCPUs (AMD EPYC).", "HSE06 band edges of Bi₂SiO₅, at listed points and over the zone, in our DFT code (16 atoms): 19 s on 16 vCPUs (AMD EPYC).", "HSE06 band edges of Bi₂SiO₅ over the zone, without and with spin–orbit coupling, each started from r²SCAN, in our DFT code (16 atoms): 125 s on 16 vCPUs (Intel Xeon)."]}